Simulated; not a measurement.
{"film": "amorphous Ga–Zn oxide (Ga:Zn = 1:1)", "defect": "an added O₂ molecule", "series": "O₂ molecules in amorphous Ga–Zn oxide (Ga:Zn = 1:1), from site to site", "method": "Plane-wave PAW DFT in our DFT code, at the one k-point (¼, ¼, ¼) and at the film's own fixed lattice. r²SCAN found the structures, with the middle of a smooth cutoff at 330 eV in the searches and then at 540 eV. HSE06, DD-PBE0 and HISS are single points at those structures, at 510 eV. DD-PBE0 has 1/ε∞ = 0.306 of exact exchange, by the film's calculated ε∞, and HISS is a double range-separated hybrid. An even number of electrons was relaxed without spin, and then tested for a lower magnetic state in r²SCAN, but not in the hybrids. \"HSE06, relaxed\" is no single point, but has each structure converged again in HSE06. At each charge DFT relaxed starting structures about the site. Where a first round of those gave a form of the wanted sort, with an even number of electrons, a learned potential proposed more. The lowest form of that sort was taken, which needn't be the lowest in the cell. Where hops were searched, it then settled, step by step, into any lower minimum that it reaches with its charge kept, either over less than 0.2 eV or, if that minimum is no hop away, by a way no higher than its lowest hop. The film wasn't annealed about it. The two added O stay bonded: as a molecule at 0, a superoxide at −1 and a peroxide at −2. Unlike other even forms, the molecule was relaxed with spin, as a triplet, and has to keep at least 1.4 of its spin of 2 on its own atoms. Two separate added O may lie lower, and so may the charge −4, as two oxide ions. The first starts lay within about 3.5 Å of the chosen O, and were followed wherever they relaxed to. No dispersion correction was added, which would lower a molecule's energy in the film. Its turning and rattling are treated as harmonic vibrations, which is crude in a wide void. A hop moves the defect by over 1.5 Å, or changes which anions are bonded to each other. It keeps its charge all the way, and in r²SCAN has a barrier back of at least 0.15 eV. Ways on which the charge leaves for a band weren't aimed at, and don't count. A hop may only cross the void that it's in, and leaving that can take several times as much, so the lowest doesn't show how mobile it is. It starts beside its cell's widest void, so the barriers to leaving that are probably higher than those between narrower places. Only the triplet's moves to other voids were aimed at, and at most sites only to those in which the molecule has at least 1.6 of its spin. That shuts out narrow voids, and any where it shares its spin with the film's O. A way counts if it keeps 1.4 at every minimum, though it may have less at a saddle. Splitting, or bonding to the film's O as a singlet, may be easier. A hop's barrier is r²SCAN's highest saddle over the start, with no zero-point energy or correction for images. Where it has several, those within 0.1 eV of that one were tested too, and some lower ones, as where its prefactor is large. Its rate adds the waiting time over any of them that lengthens the wait by a quarter or more in some method. An untested one may still be the slowest. A rate is along that one way, and counts no time in any minimum but the start. A hop's end may fall further. A single hop may be undone, so these aren't the activation energies of diffusion. Climbing-image nudged elastic bands (NEBs) ran towards the likeliest neighbouring minima. A saddle was sought at each hump, and any that converged was relaxed down both sides, until saddles, or NEBs with no hump, joined the two ends, or a few rounds had run. The lowest hops found are given, with each sort of end in turn. Rates are from harmonic transition-state theory with quantum modes and no thermal expansion, times Skodje and Truhlar's tunnelling factor for a parabolic barrier. A prefactor is one saddle's rate divided by exp(−barrier/kT), so it includes the zero-point energy, which the barrier leaves out. Every method's rate has r²SCAN's prefactor, in which any other mode within 15 cm⁻¹ of zero counts as 15. The modes are the whole cell's, at the lower cutoff. Structures and charges are r²SCAN's. A way that was still unjoined after a few rounds of NEBs was dropped, unless those put it under every joined hop, in which case more were run. In, Ga and Zn count as bonded to O, F or N within 2.65, 2.35 and 2.5 Å, and to Cl within 0.35 more. Two anions are bonded within 2.1 Å, or 2.3 with Cl. A metal's count of O leaves out an added O₂. Its bond to O is broken or made if it passes that length by 0.15 Å on both sides.", "film's_making": "The film is modelled by 8 cubic, periodic and stoichiometric cells of 162 atoms, with no surface and no hydrogen of their own. A learned potential cooled each from a melt, at 10 K/ps from 1,900 to 700 K, at no pressure. r²SCAN relaxed the cells to zero pressure, though a cube keeps a shear stress of about 1 GPa, and aged them: it put a vacancy (neutral, and +2) or a proton at each O, or a hydride beside each metal atom, relaxed, undid that and relaxed again, and kept any form that was over 0.04 eV lower with no O–O or metal–metal bond. A wider search can still find lower ones. A sputtered or ALD film isn't made so, and its structure may differ.", "known_errors": "At 14 sites of seven such defects in two compositions, r²SCAN's search was repeated with about twice the starts and paths. Two, of F and Cl in an O's place, found lower starts and hadn't ended. Of the others' 14 lowest barriers, eight stayed within 0.05 eV, and six fell, by 3 to 23%, so a lower hop is often missed. Converged again in cells four times as large, in r²SCAN at the lower cutoff, 13 barriers moved by 0.06 eV (root mean square; 4% of their mean), and one of them by about 20%. Another, which moves 26 atoms, didn't converge there. At the same structures, 94 r²SCAN barriers, none of them O₂'s, differed in VASP by 0.05 eV (root mean square; 4% of their mean), and the oxide ion's by 9%. Against the RPA at the same structures, 131 barriers of F, Cl, N₂ and the oxide ion differed by 8% in r²SCAN, 4% in HSE06, 5% in DD-PBE0 and 14% in HISS (root mean squares, over their mean of 1.3 eV). These defects' prefactors weren't tested, and nor was the harmonic approximation.", "lab_check": "We know of no measured barrier or rate that is surely this defect's, so these values are unchecked.", "cell": {"atoms": "Ga36 Zn36 O90", "side_Å": 12.61, "film's_density_g/cm³": 5.17}, "site": "cell 1, site 121, an O that was chosen beside its cell's widest void", "charges": [{"charge": "0", "start": {"it_is": "a triplet O₂ molecule", "bonds": ["O–O at 1.214 Å"], "its_anions": [{"atom": "O", "its_metals_(and_how_many_O_each_has)": "none", "Bader_charge_e": -0.1, "spin": 0.87}, {"atom": "O", "its_metals_(and_how_many_O_each_has)": "none", "Bader_charge_e": -0.04, "spin": 0.92}]}, "other_charges'_lowest_forms,_with_electrons_at_the_conduction_edge": {"−1": {"away_Å": 6.2, "over_this_start,_with_that_move_but_no_barrier_eV": {"r²SCAN": -0.39, "HSE06": -0.69, "DD-PBE0": -1.18, "HISS": -1.03, "HSE06, relaxed": -0.7}}, "−2": {"away_Å": 2.4, "over_this_start,_with_that_move_but_no_barrier_eV": {"r²SCAN": -1.56, "HSE06": -2.14, "DD-PBE0": -3.16, "HISS": -2.95, "HSE06, relaxed": -2.17}}}, "search": "12 relaxations at neighbouring places, 10 NEBs and 12 saddles, some of which may be the same", "hops": [{"hop": "O₂ moves to another place", "its_move_Å": 6.35, "saddles_on_the_way": 2, "film's_change": {"furthest_move": "O by 6.50 Å", "move_over_0.5_Å": "3 O", "bonds_broken": "1 Zn–O", "bonds_made": "1 Ga–O"}, "saddle": {"its_unstable_mode_moves_most": "O", "bonds": ["O–O at 1.234 Å"], "its_anions": [{"atom": "O", "its_metals_(and_how_many_O_each_has)": "none", "Bader_charge_e": -0.12, "spin": 0.81}, {"atom": "O", "its_metals_(and_how_many_O_each_has)": "Zn at 2.15 Å (3 O)", "Bader_charge_e": -0.11, "spin": 0.85}], "moving_O's_metals": "Zn at 2.15 Å (3 O)", "atoms_within_3.5_Å_of_the_moving_O_xyz": "O 0.00 0.00 0.00; O -0.90 -0.84 0.14; Zn -0.42 1.13 1.78; O 1.87 -1.30 0.03; O -1.31 2.09 0.45; O -0.41 0.78 -2.51; Ga -1.31 -0.76 -2.34; O -0.67 -0.53 2.69; Ga 0.86 -2.73 -0.51; Ga -2.74 1.26 -0.28; O -0.34 -2.34 -2.00; Zn 2.76 -0.44 -1.34; O -2.80 -0.26 -1.36; O 1.36 1.63 2.38; O -0.25 -3.25 0.79", "imaginary_wavenumber_cm⁻¹": 100}, "end": {"it_is": "a triplet O₂ molecule", "bonds": ["O–O at 1.210 Å"], "its_anions": [{"atom": "O", "its_metals_(and_how_many_O_each_has)": "Zn at 2.32 Å (4 O)", "Bader_charge_e": -0.03, "spin": 0.92}, {"atom": "O", "its_metals_(and_how_many_O_each_has)": "none", "Bader_charge_e": -0.12, "spin": 0.86}]}, "end_over_the_start_eV": {"r²SCAN": 0.29, "HSE06": 0.36, "DD-PBE0": 0.39, "HISS": 0.48, "HSE06, relaxed": 0.36}, "barrier_eV": {"r²SCAN": 2.05, "HSE06": 2.22, "DD-PBE0": 2.25, "HISS": 2.35, "HSE06, relaxed": 2.2}, "barrier's_range_across_methods": {"eV": 0.3, "percent_of_their_mean": 14}, "zero-point_change_eV": 0.01, "rates": {"100 °C": {"prefactor_THz": 1.7, "log10_of_the_rate_per_second": {"r²SCAN": -15.4, "HSE06": -17.7, "DD-PBE0": -18.1, "HISS": -19.5, "HSE06, relaxed": -17.5}, "range_in_decades": 4.1}, "250 °C": {"prefactor_THz": 1.7, "log10_of_the_rate_per_second": {"r²SCAN": -7.5, "HSE06": -9.1, "DD-PBE0": -9.4, "HISS": -10.4, "HSE06, relaxed": -9.0}, "range_in_decades": 2.9}, "400 °C": {"prefactor_THz": 1.7, "log10_of_the_rate_per_second": {"r²SCAN": -3.1, "HSE06": -4.3, "DD-PBE0": -4.6, "HISS": -5.3, "HSE06, relaxed": -4.3}, "range_in_decades": 2.3}}}], "notes": ["In r²SCAN, HSE06, DD-PBE0, HISS and relaxed HSE06, another charge's lowest form lies under the top of every hop that was found, so it may sooner change its charge in a film that has free electrons. Doing so in place may take more."]}], "note_on_the_runs": "A run of rough relaxations has up to four, with the time of all and the steps of the longest.", "run_times": ["rough r²SCAN relaxations of a search, in our DFT code, 3 runs (164 atoms): 854 to 2,977 s each on 8 vCPUs (AMD EPYC, Intel Xeon).", "rough r²SCAN bands, with their saddles and descents, in our DFT code, 10 runs (164 atoms): 501 to 16,311 s each on 8 vCPUs (AMD EPYC, Intel Xeon).", "r²SCAN saddle search and single point, in our DFT code (164 atoms): 961 s on 16 vCPUs (Intel Xeon).", "single points in HSE06, DD-PBE0, HISS, with the search for lower states, in our DFT code, 2 runs (164 atoms): 194 to 228 s each on one H100.", "HSE06 saddle search and single point, in our DFT code (164 atoms): 98 s on one H100.", "r²SCAN relaxation and single point, in our DFT code (164 atoms): 1,373 s on 16 vCPUs (Intel Xeon).", "HSE06 relaxation and single point, in our DFT code (164 atoms): 88 s on one H100.", "the whole cell's rough r²SCAN force constants, by finite differences, in our DFT code, 2 runs (164 atoms): 293 to 309 s each on one H100."]}